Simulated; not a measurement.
{"series": "Adsorption of the hydrogen halides on β-Si₃N₄(0001) with 6.0 Cl and 6.0 NH per nm², beyond DFT", "what_changes": "the halogen", "about": "These values are gathered from the members' own records, and the series may have further members that aren't given here. A pair of members is compared in the methods that have both. The methods disagree on it if two put it in opposite orders, each by more than any stated margin, and it's otherwise too close to tell if one is within that margin. Signs are counted likewise. A percentage is null where the mean size is within the margin. Agreement between methods doesn't show that they're right.", "quantities": [{"quantity": "adsorption energy, in eV", "methods_and_checks": ["Plane-wave PAW DFT, with one adsorbate in a periodic slab's cell. A learned potential proposed the poses, r²SCAN+rVV10 relaxed the best, and the other functionals took its lowest structure, which they relaxed again on metals and left as it was elsewhere, so another form may be lower in them. Each value is for the lowest structure found in which the adsorbate stays whole, counted from the clean slab and the free adsorbate, and is negative for binding. A member that reacted in every start, or in effect in its lowest structure, is missing. Reactions weren't searched for and no barrier was calculated, so a member with no remark on a lower product may be only metastable too. Members can also differ in their cell, as each one's coverage shows, and unlike surfaces in their slab's thickness and in how fully they're ended. The methods beyond DFT are single points on r²SCAN+rVV10's structures. The RPA takes the whole slab and PBEsol's orbitals, and rSE adds renormalised single excitations. A CCSD(T)-corrected value is RPA+rSE's on the slab, or failing that r²SCAN+rVV10's, plus CCSD(T)'s difference from it on a capped cluster."], "members": [{"member": "HF", "note": "0.7 per nm²; hydrogen-bonded; the search also met a lower product of a reaction, at -0.85 eV in r²SCAN+rVV10; in r²SCAN+rVV10 its class is unchecked against measurements; in CCSD(T) its class is unchecked against measurements", "CCSD(T)-corrected": -0.14, "RPA+rSE": -0.17, "RPA": -0.1, "r²SCAN+rVV10": -0.19, "rev-vdW-DF2": -0.16, "RPBE-D3": -0.15, "HSE06-D3": -0.17, "ωB97M-V": -0.16}, {"member": "HCl", "note": "0.7 per nm²; hydrogen-bonded; in r²SCAN+rVV10 its class is unchecked against measurements; in CCSD(T) its class is unchecked against measurements", "CCSD(T)-corrected": -0.15, "RPA+rSE": -0.15, "RPA": -0.11, "r²SCAN+rVV10": -0.16, "rev-vdW-DF2": -0.15, "RPBE-D3": -0.17, "HSE06-D3": -0.18, "ωB97M-V": -0.16}], "agreement": {"margin": 0.05, "all methods": {"on_each_member's_sign": {"agree": 2, "disagree": 0}, "on_each_pair's_order": {"agree": 0, "disagree": 0, "too_close_to_tell": 1}}, "RPA+rSE against CCSD(T)-corrected": {"on_each_member's_sign": {"agree": 2, "disagree": 0}, "on_each_pair's_order": {"agree": 0, "disagree": 0, "too_close_to_tell": 1}, "mean_difference": -0.015, "mean_absolute_difference_as_percent_of_the_mean_size": 10.3, "mean_absolute_difference_in_changes_between_members_as_percent_of_their_mean_size": null}, "RPA against CCSD(T)-corrected": {"on_each_member's_sign": {"agree": 2, "disagree": 0}, "on_each_pair's_order": {"agree": 0, "disagree": 0, "too_close_to_tell": 1}, "mean_difference": 0.04, "mean_absolute_difference_as_percent_of_the_mean_size": 27.6, "mean_absolute_difference_in_changes_between_members_as_percent_of_their_mean_size": null}, "r²SCAN+rVV10 against CCSD(T)-corrected": {"on_each_member's_sign": {"agree": 2, "disagree": 0}, "on_each_pair's_order": {"agree": 0, "disagree": 0, "too_close_to_tell": 1}, "mean_difference": -0.03, "mean_absolute_difference_as_percent_of_the_mean_size": 20.7, "mean_absolute_difference_in_changes_between_members_as_percent_of_their_mean_size": null}, "rev-vdW-DF2 against CCSD(T)-corrected": {"on_each_member's_sign": {"agree": 2, "disagree": 0}, "on_each_pair's_order": {"agree": 0, "disagree": 0, "too_close_to_tell": 1}, "mean_difference": -0.01, "mean_absolute_difference_as_percent_of_the_mean_size": 6.9, "mean_absolute_difference_in_changes_between_members_as_percent_of_their_mean_size": null}, "RPBE-D3 against CCSD(T)-corrected": {"on_each_member's_sign": {"agree": 2, "disagree": 0}, "on_each_pair's_order": {"agree": 0, "disagree": 0, "too_close_to_tell": 1}, "mean_difference": -0.015, "mean_absolute_difference_as_percent_of_the_mean_size": 10.3, "mean_absolute_difference_in_changes_between_members_as_percent_of_their_mean_size": null}, "HSE06-D3 against CCSD(T)-corrected": {"on_each_member's_sign": {"agree": 2, "disagree": 0}, "on_each_pair's_order": {"agree": 0, "disagree": 0, "too_close_to_tell": 1}, "mean_difference": -0.03, "mean_absolute_difference_as_percent_of_the_mean_size": 20.7, "mean_absolute_difference_in_changes_between_members_as_percent_of_their_mean_size": null}, "ωB97M-V against CCSD(T)-corrected": {"on_each_member's_sign": {"agree": 2, "disagree": 0}, "on_each_pair's_order": {"agree": 0, "disagree": 0, "too_close_to_tell": 1}, "mean_difference": -0.015, "mean_absolute_difference_as_percent_of_the_mean_size": 10.3, "mean_absolute_difference_in_changes_between_members_as_percent_of_their_mean_size": null}}}]}